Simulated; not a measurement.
{"series": "Clusters of 3 atoms on bare α-Al₂O₃(0001)", "what_changes": "the metal", "about": "These values are gathered from the members' own records, and the series may have further members that aren't given here. A pair of members is compared in the methods that have both. The methods disagree on it if two put it in opposite orders, each by more than any stated margin, and it's otherwise too close to tell if one is within that margin. Signs are counted likewise. A percentage is null where the mean size is within the margin. Agreement between methods doesn't show that they're right.", "quantities": [{"quantity": "heaped less flat, for the whole cluster (positive if flat is lower), in eV", "methods_and_checks": ["Slab DFT in our DFT code, on the lowest flat and heaped clusters that a search with learned potentials and DFT found. Each semilocal method relaxed those, and any hybrid's or VASP's values are single points. A positive binding is a gain. One that breaks or much stretches a bond of the slab counts as reacted, and is used only where no other was found, or where most clusters react. A cluster is heaped if an atom sits on top of others, or stands over 1.2 Å above one and clearly further from the slab, so an upright one counts. Any other is called flat, and can be tilted, puckered or even three-dimensional. Either may be a saddle. This method missed our own marks against measurements. In r²SCAN+rVV10, dimers' binding on metals had a median error of 47% (0.09 eV; always guessing the measured median gives 34%), too strong in 6 of 14, with the right sign in 10 of 11 changes over 0.1 eV. Lone atoms' binding, nearly all on metals, had a median error of 26% (0.53 eV; always guessing the measured median gives 15%), too strong in 21 of 26, with the right sign in 48 of 62 changes over 0.1 eV. Whether the flat cluster of six is the lower gave the observed wetting in 50 of 59 pairs, and wrongly said 'wets' in 9 and 'does not wet' in 0, while guessing that metals alone are wetted gets 50. No nitride, silica or passivated face was among these. The search can miss a form's lowest cluster, and the slab, its mesh or a sheet's cell can be too small. A search of twice the effort from another seed, on 25 random pairs whose surface mostly stays intact, ended over 0.1 eV lower for 8 of 129 structures and as much higher for 1 (by at most 1.2 eV, or 11% of that one's binding against free atoms). It found 6 forms that the first hadn't, and missed 3. With a denser mesh (and a metal one layer thicker) or a wider sheet, the binding per atom of 12 clusters of four against free atoms moved by at most 0.09 eV (2%). Heaped less flat moved by at most 0.11 eV (10% of its mean size), but for one case whose new search missed the lowest heap, by 2.0 eV."], "members": [{"member": "Ag", "note": "Its flat form's atoms differ in height by 1.2 Å, so that form isn't a level layer.", "r²SCAN+rVV10": 0.2, "PBEsol": 0.13, "rev-vdW-DF2": 0.16}, {"member": "Al", "note": "Its flat form's atoms differ in height by 1.9 Å, so that form isn't a level layer.", "r²SCAN+rVV10": -0.59, "PBEsol": -0.55, "rev-vdW-DF2": -0.51}, {"member": "Au", "note": "Its flat form's atoms differ in height by 1.2 Å, so that form isn't a level layer.", "r²SCAN+rVV10": 0.34, "PBEsol": 0.29, "rev-vdW-DF2": 0.36}, {"member": "Bi", "note": "Its flat form's atoms differ in height by 1.2 Å, so that form isn't a level layer.", "r²SCAN+rVV10": 0.89, "PBEsol": 0.87, "rev-vdW-DF2": 0.85}, {"member": "Cu", "note": "Its flat form's atoms differ in height by 1.5 Å, so that form isn't a level layer.", "r²SCAN+rVV10": 0.29, "PBEsol": 0.3, "rev-vdW-DF2": 0.24}, {"member": "In", "note": "Its flat form's atoms differ in height by 1.6 Å, so that form isn't a level layer.", "r²SCAN+rVV10": 0.97, "PBEsol": 0.8, "rev-vdW-DF2": 0.82}, {"member": "Ir", "note": "Its flat form's atoms differ in height by 1.5 Å, so that form isn't a level layer.", "r²SCAN+rVV10": 0.17, "PBEsol": 0.17, "rev-vdW-DF2": 0.16}, {"member": "Mg", "r²SCAN+rVV10": 1.09, "PBEsol": 0.95, "rev-vdW-DF2": 1.01}, {"member": "Mo", "note": "Its flat form's atoms differ in height by 1.6 Å, so that form isn't a level layer.", "r²SCAN+rVV10": 0.35, "PBEsol": 0.26, "rev-vdW-DF2": 0.2}, {"member": "Ni", "note": "Its flat form's atoms differ in height by 1.4 Å, so that form isn't a level layer. Its own record lists doubts.", "r²SCAN+rVV10": 0.8, "PBEsol": 0.65, "rev-vdW-DF2": 0.52}, {"member": "Pd", "note": "Its flat form's atoms differ in height by 1.3 Å, so that form isn't a level layer. Its own record lists doubts.", "r²SCAN+rVV10": 0.57, "PBEsol": 0.33, "rev-vdW-DF2": 0.28}, {"member": "Pt", "note": "Its flat form's atoms differ in height by 1.5 Å, so that form isn't a level layer. Its own record lists doubts.", "r²SCAN+rVV10": 0.42, "PBEsol": 0.29, "rev-vdW-DF2": 0.21}, {"member": "Re", "note": "Its own record lists doubts.", "r²SCAN+rVV10": 0.35, "PBEsol": 0.14, "rev-vdW-DF2": 0.06}, {"member": "Rh", "note": "Its flat form's atoms differ in height by 1.3 Å, so that form isn't a level layer.", "r²SCAN+rVV10": 0.34, "PBEsol": 0.04, "rev-vdW-DF2": -0.02}, {"member": "Ru", "note": "Its flat form's atoms differ in height by 1.3 Å, so that form isn't a level layer.", "r²SCAN+rVV10": 0.23, "PBEsol": 0.33, "rev-vdW-DF2": 0.23}, {"member": "Sb", "note": "Its flat form's atoms differ in height by 1.0 Å, so that form isn't a level layer.", "r²SCAN+rVV10": 1.44, "PBEsol": 1.33, "rev-vdW-DF2": 1.29}, {"member": "Sn", "note": "Its own record lists doubts.", "r²SCAN+rVV10": 1.2, "PBEsol": 1.1, "rev-vdW-DF2": 1.16}, {"member": "Ta", "r²SCAN+rVV10": 2.4, "PBEsol": 2.95, "rev-vdW-DF2": 2.66}, {"member": "W", "note": "Its flat form's atoms differ in height by 1.6 Å, so that form isn't a level layer. Its own record lists doubts.", "r²SCAN+rVV10": 0.4, "PBEsol": 0.36, "rev-vdW-DF2": 0.18}, {"member": "Zn", "note": "Its flat form's atoms differ in height by 1.0 Å, so that form isn't a level layer. Its own record lists doubts.", "r²SCAN+rVV10": 0.22, "PBEsol": 0.2, "rev-vdW-DF2": 0.15}], "agreement": {"margin": 0.05, "all methods": {"on_each_member's_sign": {"agree": 19, "disagree": 0, "too_close_to_tell": 1}, "on_each_pair's_order": {"agree": 140, "disagree": 15, "too_close_to_tell": 35}}, "PBEsol against r²SCAN+rVV10": {"on_each_member's_sign": {"agree": 19, "disagree": 0, "too_close_to_tell": 1}, "on_each_pair's_order": {"agree": 150, "disagree": 9, "too_close_to_tell": 31}, "mean_difference": -0.057, "mean_absolute_difference_as_percent_of_the_mean_size": 19.2, "mean_absolute_difference_in_changes_between_members_as_percent_of_their_mean_size": 26.1}, "rev-vdW-DF2 against r²SCAN+rVV10": {"on_each_member's_sign": {"agree": 19, "disagree": 0, "too_close_to_tell": 1}, "on_each_pair's_order": {"agree": 143, "disagree": 13, "too_close_to_tell": 34}, "mean_difference": -0.103, "mean_absolute_difference_as_percent_of_the_mean_size": 21.0, "mean_absolute_difference_in_changes_between_members_as_percent_of_their_mean_size": 25.9}}}, {"quantity": "binding per atom, against lone adatoms, in eV", "methods_and_checks": ["Slab DFT in our DFT code, on the lowest flat and heaped clusters that a search with learned potentials and DFT found. Each semilocal method relaxed those, and any hybrid's or VASP's values are single points. A positive binding is a gain. One that breaks or much stretches a bond of the slab counts as reacted, and is used only where no other was found, or where most clusters react. A cluster is heaped if an atom sits on top of others, or stands over 1.2 Å above one and clearly further from the slab, so an upright one counts. Any other is called flat, and can be tilted, puckered or even three-dimensional. Either may be a saddle. This method missed our own marks against measurements. In r²SCAN+rVV10, dimers' binding on metals had a median error of 47% (0.09 eV; always guessing the measured median gives 34%), too strong in 6 of 14, with the right sign in 10 of 11 changes over 0.1 eV. Lone atoms' binding, nearly all on metals, had a median error of 26% (0.53 eV; always guessing the measured median gives 15%), too strong in 21 of 26, with the right sign in 48 of 62 changes over 0.1 eV. Whether the flat cluster of six is the lower gave the observed wetting in 50 of 59 pairs, and wrongly said 'wets' in 9 and 'does not wet' in 0, while guessing that metals alone are wetted gets 50. No nitride, silica or passivated face was among these. The search can miss a form's lowest cluster, and the slab, its mesh or a sheet's cell can be too small. A search of twice the effort from another seed, on 25 random pairs whose surface mostly stays intact, ended over 0.1 eV lower for 8 of 129 structures and as much higher for 1 (by at most 1.2 eV, or 11% of that one's binding against free atoms). It found 6 forms that the first hadn't, and missed 3. With a denser mesh (and a metal one layer thicker) or a wider sheet, the binding per atom of 12 clusters of four against free atoms moved by at most 0.09 eV (2%). Heaped less flat moved by at most 0.11 eV (10% of its mean size), but for one case whose new search missed the lowest heap, by 2.0 eV."], "members": [{"member": "Ag", "note": "Its flat form's atoms differ in height by 1.2 Å, so that form isn't a level layer.", "r²SCAN+rVV10": 0.91, "PBEsol": 1.04, "rev-vdW-DF2": 0.92}, {"member": "Al", "note": "Its flat form's atoms differ in height by 1.9 Å, so that form isn't a level layer.", "r²SCAN+rVV10": 0.2, "PBEsol": 0.3, "rev-vdW-DF2": 0.19}, {"member": "Au", "note": "Its flat form's atoms differ in height by 1.2 Å, so that form isn't a level layer.", "r²SCAN+rVV10": 1.14, "PBEsol": 1.27, "rev-vdW-DF2": 1.11}, {"member": "Bi", "note": "Its flat form's atoms differ in height by 1.2 Å, so that form isn't a level layer.", "r²SCAN+rVV10": 1.22, "PBEsol": 1.39, "rev-vdW-DF2": 1.23}, {"member": "Cu", "note": "Its flat form's atoms differ in height by 1.5 Å, so that form isn't a level layer.", "r²SCAN+rVV10": 1.03, "PBEsol": 1.18, "rev-vdW-DF2": 1.08}, {"member": "In", "note": "Its flat form's atoms differ in height by 1.6 Å, so that form isn't a level layer.", "r²SCAN+rVV10": 0.27, "PBEsol": 0.38, "rev-vdW-DF2": 0.26}, {"member": "Ir", "note": "Its flat form's atoms differ in height by 1.5 Å, so that form isn't a level layer.", "r²SCAN+rVV10": 2.05, "PBEsol": 2.32, "rev-vdW-DF2": 2.12}, {"member": "Mg", "r²SCAN+rVV10": 0.18, "PBEsol": 0.42, "rev-vdW-DF2": 0.29}, {"member": "Mo", "note": "Its flat form's atoms differ in height by 1.6 Å, so that form isn't a level layer.", "r²SCAN+rVV10": 1.79, "PBEsol": 2.58, "rev-vdW-DF2": 2.4}, {"member": "Nb", "note": "Its own record lists doubts.", "r²SCAN+rVV10": 1.27, "PBEsol": 1.74, "rev-vdW-DF2": 1.57}, {"member": "Ni", "note": "Its flat form's atoms differ in height by 1.4 Å, so that form isn't a level layer. Its own record lists doubts.", "r²SCAN+rVV10": 0.86, "PBEsol": 1.31, "rev-vdW-DF2": 1.17}, {"member": "Pd", "note": "Its flat form's atoms differ in height by 1.3 Å, so that form isn't a level layer. Its own record lists doubts.", "r²SCAN+rVV10": 0.69, "PBEsol": 0.73, "rev-vdW-DF2": 0.6}, {"member": "Pt", "note": "Its flat form's atoms differ in height by 1.5 Å, so that form isn't a level layer. Its own record lists doubts.", "r²SCAN+rVV10": 1.43, "PBEsol": 1.53, "rev-vdW-DF2": 1.34}, {"member": "Re", "note": "Its own record lists doubts.", "r²SCAN+rVV10": 2.43, "PBEsol": 3.32, "rev-vdW-DF2": 3.03}, {"member": "Rh", "note": "Its flat form's atoms differ in height by 1.3 Å, so that form isn't a level layer.", "r²SCAN+rVV10": 1.05, "PBEsol": 1.25, "rev-vdW-DF2": 1.09}, {"member": "Ru", "note": "Its flat form's atoms differ in height by 1.3 Å, so that form isn't a level layer.", "r²SCAN+rVV10": 1.7, "PBEsol": 2.06, "rev-vdW-DF2": 1.85}, {"member": "Sb", "note": "Its flat form's atoms differ in height by 1.0 Å, so that form isn't a level layer.", "r²SCAN+rVV10": 1.28, "PBEsol": 1.42, "rev-vdW-DF2": 1.26}, {"member": "Sn", "note": "Its own record lists doubts.", "r²SCAN+rVV10": 0.97, "PBEsol": 0.97, "rev-vdW-DF2": 0.87}, {"member": "Ta", "r²SCAN+rVV10": 1.58, "PBEsol": 1.89, "rev-vdW-DF2": 1.71}, {"member": "Ti", "r²SCAN+rVV10": 0.53, "PBEsol": 0.84, "rev-vdW-DF2": 0.71}, {"member": "W", "note": "Its flat form's atoms differ in height by 1.6 Å, so that form isn't a level layer. Its own record lists doubts.", "r²SCAN+rVV10": 2.31, "PBEsol": 2.87, "rev-vdW-DF2": 2.67}, {"member": "Zn", "note": "Its flat form's atoms differ in height by 1.0 Å, so that form isn't a level layer. Its own record lists doubts.", "r²SCAN+rVV10": 0.37, "PBEsol": 0.33, "rev-vdW-DF2": 0.11}], "agreement": {"margin": 0.04, "all methods": {"on_each_member's_sign": {"agree": 22, "disagree": 0}, "on_each_pair's_order": {"agree": 212, "disagree": 12, "too_close_to_tell": 7}}, "PBEsol against r²SCAN+rVV10": {"on_each_member's_sign": {"agree": 22, "disagree": 0}, "on_each_pair's_order": {"agree": 213, "disagree": 10, "too_close_to_tell": 8}, "mean_difference": 0.267, "mean_absolute_difference_as_percent_of_the_mean_size": 23.6, "mean_absolute_difference_in_changes_between_members_as_percent_of_their_mean_size": 34.6}, "rev-vdW-DF2 against r²SCAN+rVV10": {"on_each_member's_sign": {"agree": 22, "disagree": 0}, "on_each_pair's_order": {"agree": 212, "disagree": 12, "too_close_to_tell": 7}, "mean_difference": 0.105, "mean_absolute_difference_as_percent_of_the_mean_size": 14.0, "mean_absolute_difference_in_changes_between_members_as_percent_of_their_mean_size": 31.5}}}, {"quantity": "energy per atom over the bulk metal, in eV", "methods_and_checks": ["Slab DFT in our DFT code, on the lowest flat and heaped clusters that a search with learned potentials and DFT found. Each semilocal method relaxed those, and any hybrid's or VASP's values are single points. A positive binding is a gain. One that breaks or much stretches a bond of the slab counts as reacted, and is used only where no other was found, or where most clusters react. A cluster is heaped if an atom sits on top of others, or stands over 1.2 Å above one and clearly further from the slab, so an upright one counts. Any other is called flat, and can be tilted, puckered or even three-dimensional. Either may be a saddle. This method missed our own marks against measurements. In r²SCAN+rVV10, dimers' binding on metals had a median error of 47% (0.09 eV; always guessing the measured median gives 34%), too strong in 6 of 14, with the right sign in 10 of 11 changes over 0.1 eV. Lone atoms' binding, nearly all on metals, had a median error of 26% (0.53 eV; always guessing the measured median gives 15%), too strong in 21 of 26, with the right sign in 48 of 62 changes over 0.1 eV. Whether the flat cluster of six is the lower gave the observed wetting in 50 of 59 pairs, and wrongly said 'wets' in 9 and 'does not wet' in 0, while guessing that metals alone are wetted gets 50. No nitride, silica or passivated face was among these. The search can miss a form's lowest cluster, and the slab, its mesh or a sheet's cell can be too small. A search of twice the effort from another seed, on 25 random pairs whose surface mostly stays intact, ended over 0.1 eV lower for 8 of 129 structures and as much higher for 1 (by at most 1.2 eV, or 11% of that one's binding against free atoms). It found 6 forms that the first hadn't, and missed 3. With a denser mesh (and a metal one layer thicker) or a wider sheet, the binding per atom of 12 clusters of four against free atoms moved by at most 0.09 eV (2%). Heaped less flat moved by at most 0.11 eV (10% of its mean size), but for one case whose new search missed the lowest heap, by 2.0 eV."], "members": [{"member": "Ag", "note": "Its flat form's atoms differ in height by 1.2 Å, so that form isn't a level layer.", "r²SCAN+rVV10": 1.37, "PBEsol": 1.38, "rev-vdW-DF2": 1.19}, {"member": "Al", "note": "Its flat form's atoms differ in height by 1.9 Å, so that form isn't a level layer.", "r²SCAN+rVV10": 0.65, "PBEsol": 0.77, "rev-vdW-DF2": 0.53}, {"member": "Au", "note": "Its flat form's atoms differ in height by 1.2 Å, so that form isn't a level layer.", "r²SCAN+rVV10": 1.46, "PBEsol": 1.45, "rev-vdW-DF2": 1.25}, {"member": "Cu", "note": "Its flat form's atoms differ in height by 1.5 Å, so that form isn't a level layer.", "r²SCAN+rVV10": 1.7, "PBEsol": 1.69, "rev-vdW-DF2": 1.45}, {"member": "Ir", "note": "Its flat form's atoms differ in height by 1.5 Å, so that form isn't a level layer.", "r²SCAN+rVV10": 3.33, "PBEsol": 3.53, "rev-vdW-DF2": 3.24}, {"member": "Mg", "r²SCAN+rVV10": -0.06, "PBEsol": 0.0, "rev-vdW-DF2": -0.16}, {"member": "Mo", "note": "Its flat form's atoms differ in height by 1.6 Å, so that form isn't a level layer.", "r²SCAN+rVV10": 2.91, "PBEsol": 2.94, "rev-vdW-DF2": 2.78}, {"member": "Nb", "note": "Its own record lists doubts.", "r²SCAN+rVV10": 2.32, "PBEsol": 2.47, "rev-vdW-DF2": 2.32}, {"member": "Ni", "note": "Its flat form's atoms differ in height by 1.4 Å, so that form isn't a level layer. Its own record lists doubts.", "r²SCAN+rVV10": 1.95, "PBEsol": 2.17, "rev-vdW-DF2": 1.94}, {"member": "Pd", "note": "Its flat form's atoms differ in height by 1.3 Å, so that form isn't a level layer. Its own record lists doubts.", "r²SCAN+rVV10": 1.91, "PBEsol": 2.01, "rev-vdW-DF2": 1.81}, {"member": "Pt", "note": "Its flat form's atoms differ in height by 1.5 Å, so that form isn't a level layer. Its own record lists doubts.", "r²SCAN+rVV10": 2.23, "PBEsol": 2.35, "rev-vdW-DF2": 2.13}, {"member": "Re", "note": "Its own record lists doubts.", "r²SCAN+rVV10": 3.83, "PBEsol": 3.98, "rev-vdW-DF2": 3.74}, {"member": "Rh", "note": "Its flat form's atoms differ in height by 1.3 Å, so that form isn't a level layer.", "r²SCAN+rVV10": 2.63, "PBEsol": 2.96, "rev-vdW-DF2": 2.72}, {"member": "Ru", "note": "Its flat form's atoms differ in height by 1.3 Å, so that form isn't a level layer.", "r²SCAN+rVV10": 3.12, "PBEsol": 3.51, "rev-vdW-DF2": 3.27}, {"member": "Ta", "r²SCAN+rVV10": 2.92, "PBEsol": 2.98, "rev-vdW-DF2": 2.8}, {"member": "Ti", "r²SCAN+rVV10": 0.97, "PBEsol": 1.37, "rev-vdW-DF2": 1.19}, {"member": "W", "note": "Its flat form's atoms differ in height by 1.6 Å, so that form isn't a level layer. Its own record lists doubts.", "r²SCAN+rVV10": 3.8, "PBEsol": 3.73, "rev-vdW-DF2": 3.54}, {"member": "Zn", "note": "Its flat form's atoms differ in height by 1.0 Å, so that form isn't a level layer. Its own record lists doubts.", "r²SCAN+rVV10": 0.94, "PBEsol": 0.97, "rev-vdW-DF2": 0.69}], "agreement": {"margin": 0.04, "all methods": {"on_each_member's_sign": {"agree": 17, "disagree": 0, "too_close_to_tell": 1}, "on_each_pair's_order": {"agree": 145, "disagree": 0, "too_close_to_tell": 8}}, "PBEsol against r²SCAN+rVV10": {"on_each_member's_sign": {"agree": 17, "disagree": 0, "too_close_to_tell": 1}, "on_each_pair's_order": {"agree": 145, "disagree": 0, "too_close_to_tell": 8}, "mean_difference": 0.127, "mean_absolute_difference_as_percent_of_the_mean_size": 6.5, "mean_absolute_difference_in_changes_between_members_as_percent_of_their_mean_size": 12.0}, "rev-vdW-DF2 against r²SCAN+rVV10": {"on_each_member's_sign": {"agree": 18, "disagree": 0}, "on_each_pair's_order": {"agree": 147, "disagree": 0, "too_close_to_tell": 6}, "mean_difference": -0.0861, "mean_absolute_difference_as_percent_of_the_mean_size": 6.5, "mean_absolute_difference_in_changes_between_members_as_percent_of_their_mean_size": 11.5}}}]}